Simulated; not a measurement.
{"formula": "Mg3Cu13", "space_group": "P4mm", "property": "Bader charges", "method": {"name": "r²SCAN, with Bader's analysis of the density", "program": "our DFT code", "known_error": "In our tests on over 100 crystals, our DFT code's and VASP's mean charges of an element differed by 0.01 e in the median, and by about 0.3 e at most, in perchlorates, where our DFT code's match a calculation with all the electrons."}, "notes": ["Sites are numbered by element in the order of the structure's list, and are given only where an element's atoms differ by 0.05 e or more.", "A Bader charge is not an oxidation state: in a salt it's usually smaller, and in an alloy it also counts how the atoms share the space.", "Our own script averages the atoms' charges, and gives any maximum of the density on a bond between two like atoms of a non-metal or metalloid to those atoms.", "Electrons between the atoms, as in an electride, count as an atom's unless the density has a maximum there."], "values": {"mean_charges_e": {"Mg": 1.58, "Cu": -0.37}, "charges_of_unlike_sites_e": {"Cu1": -0.55, "Cu2": -0.01, "Cu3": -0.55, "Cu4": -0.57, "Cu5": -0.01, "Cu6": -0.5, "Cu7": -0.51, "Cu8": -0.25, "Cu9": -0.26}, "mean_basin_volumes_Å3": {"Mg": 5.2, "Cu": 14.2}}, "structure": {"cell": {"a": 3.68, "c": 14.801}, "sites": [["Mg", "1a", 0, 0, 0], ["Mg", "1a", 0, 0, 0.2584], ["Mg", "1b", 0.5, 0.5, 0.5133], ["Cu", "1a", 0, 0, 0.5142], ["Cu", "1a", 0, 0, 0.7562], ["Cu", "1b", 0.5, 0.5, 0.0023], ["Cu", "1b", 0.5, 0.5, 0.2548], ["Cu", "1b", 0.5, 0.5, 0.7584], ["Cu", "2c", 0.5, 0, 0.1289], ["Cu", "2c", 0.5, 0, 0.3854], ["Cu", "2c", 0.5, 0, 0.6414], ["Cu", "2c", 0.5, 0, 0.8732]], "relaxed_in": "r²SCAN", "starting_structure": "a guess, made by putting other elements into another crystal's structure, and relaxing or resizing it with learned potentials"}, "ground_state": {"method": "r²SCAN", "program": "our DFT code", "energy_above_hull_meV_per_atom": 49, "magnetic_order": "none"}, "run_times": {"this_property": ["Our DFT code, r²SCAN single point with Bader charges (16 atoms, 484 k-points): 2.3 min on 4 vCPUs (Intel Xeon)."]}}